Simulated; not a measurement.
{"property": "how strain changes a point defect's energies", "host": "β-Si3N4", "formula": "Si3N4", "defect": "Hf on a site of Si paired with P on a site of Si", "symbol": "Hf_Si–P_Si", "method": "Plane-wave PAW DFT, in a supercell of 168 sites with one k-point away from Γ, Gaussian smearing of 0.01 eV and no symmetry, at 0 K and without vibrations, dispersion or spin–orbit coupling. Each charge starts from its own lowest site, structure and spin, which a search of many sites, rebonded shapes and random moves had found in r²SCAN and HSE06, without strain and with an older build. HSE06 relaxed the atoms to 0.005 eV/Å without strain, and to 0.01 at each strain of the series. DD-r²SCAN and r²SCAN each moved the atoms again, without strain. Each method has its own lattice and elastic constants, and its cutoff's middle is 510 eV in HSE06, 570 eV in DD-r²SCAN and 570 eV in r²SCAN. DD-r²SCAN is a dielectric-dependent global hybrid on r²SCAN, whose 24.8% of exact exchange is the inverse of r²SCAN's optical permittivity. Each relaxed cell was searched for lower electronic states. A strained one starts from the unstrained structure and magnetic order, so another form may come lower under strain. Dipoles come from the stress less the perfect supercell's, averaged over the defect's own symmetry. Charged formation energies have Kumagai and Oba's correction, with r²SCAN's static permittivity and its slope in the strain. Their dipoles take the band edge's own slope, in place of the program's estimated offset.", "known_error": "Against measurements, and as a share of their mean size, HSE06 missed the volumes of 12 dopants in Si, Ge, GaAs and diamond by 20% on average, the pressure shifts of 16 levels in Si, Ge, GaAs and InP by 19%, and the traceless dipoles of 6 defects in Si and diamond by 26%, with every clear sign right. Most of those levels' shifts are largely the band's own. No other host was checked, and so no oxide or nitride.", "definitions": "Strain and stress are positive in tension. The conventional cell's a lies along x and its b in the plane of x and y, and tensors are listed as xx, yy, zz, yz, xz and xy. The elastic dipole is minus the formation energy's slope in the strain, with the atoms' chemical potentials fixed. The relaxation volume is that energy's slope in the pressure, where 1 Å³ is 6.24 meV/GPa. It's the crystal's change of volume at a fixed number of sites. An atom's listed neighbours are only its nearest, and may leave out bonds that are over about a tenth longer. A charged defect's values depend on where its electrons go, and have the Fermi level tied to the valence band's top unless they name the conduction band. Where a strain splits either edge, dipoles and slopes take its mean, while the series takes the highest valence state and the lowest conduction one. Under biaxial strain the crystal is a film on the named plane with a free face, and under uniaxial stress a bar along the named direction with free sides, both by linear elasticity. Slopes are for the printed orientation under each equivalent plane or direction. The series takes at each sign the one that lowers the energy most, as if the defect could turn. Each charge is oriented and turned by itself, so the difference of two charges' printed slopes needn't be a level's. The values hold only for the printed form and its copies under the host's symmetry. Any form on an unlike site or along an unlike bond wasn't strained, though it can lie close in energy and have slopes of the other sign.", "notes": ["By the search it can also take the charge -5, at which it wasn't strained."], "host_crystal": {"space_group": "P6_3/m", "a_b_c_Å": {"HSE06": [7.598, 7.598, 2.903], "DD-r²SCAN": [7.566, 7.566, 2.892], "r²SCAN": [7.605, 7.605, 2.906]}, "volume_per_atom_Å3": {"HSE06": 10.36, "DD-r²SCAN": 10.24, "r²SCAN": 10.4}, "bulk_modulus_GPa": {"HSE06": 257, "DD-r²SCAN": 269, "r²SCAN": 254}, "elastic_constants_in_HSE06_GPa": {"C11": 439, "C12": 199, "C13": 116, "C33": 571, "C44": 109, "C66": 120}, "band_gap_eV": {"HSE06": 5.78, "DD-r²SCAN": 7.01, "r²SCAN": 4.99}, "gap_under_pressure_meV_per_GPa": {"HSE06": 13.8, "DD-r²SCAN": 14.1, "r²SCAN": 14.4}, "dipole_to_add_per_unit_charge_for_the_conduction_band_in_HSE06_eV": [-4.3, -4.3, 21.1, 0.0, 0.0, 0.0]}, "states": [{"charge": 1, "net_spin_μB": 0, "structure_in_HSE06": {"point_group_within_0.1_Å": "m", "in_words": "One P has 4 N at 1.60 to 1.66 Å, and lies on a site of Si, which in the perfect crystal has 4 neighbours at a mean 1.73 Å. One Hf has 4 N at 1.98 to 2.03 Å, and lies 0.16 Å from a site of Si, which in the perfect crystal has 4 neighbours at a mean 1.73 Å. The host's other largest moves are N by 0.34 Å.", "nearest_atoms_Å": ["P 0.57 -1.49 0.00", "Hf -0.57 1.49 0.00", "N 0.90 0.08 0.00", "N 2.05 -2.21 0.01", "N -0.26 -1.90 -1.37", "N -0.26 -1.90 1.37", "N -0.71 2.48 -1.70", "N -0.71 2.48 1.70", "N -2.17 0.31 0.00"]}, "Bader_charges_and_volumes_in_HSE06": "P +3.63 e and 3.4 Å³; Hf +2.46 e and 11.1 Å³; the perfect host's N -2.39 e and 15.7 Å³; the perfect host's Si +3.19 e and 3.2 Å³", "elastic_dipole_eV": {"HSE06": [10.2, 16.2, 16.2, 0.0, 0.0, -5.7], "DD-r²SCAN": [10.5, 16.9, 16.9, 0.0, 0.0, -5.8], "r²SCAN": [10.1, 16.1, 16.2, 0.0, 0.0, -5.5]}, "relaxation_volume_Å3": {"HSE06": 8.8, "DD-r²SCAN": 8.8, "r²SCAN": 8.9}, "relaxation_volume_with_the_Fermi_level_at_the_conduction_band_Å3": {"HSE06": 11.0, "DD-r²SCAN": 11.0, "r²SCAN": 11.2}, "slopes_of_the_formation_energy": {"meV_per_%_of_biaxial_strain": {"(0 0 1)": {"HSE06": -198, "DD-r²SCAN": -207, "r²SCAN": -198}}, "meV_per_%_of_strain_under_uniaxial_stress": {"[1 0 0]": {"HSE06": -14, "DD-r²SCAN": -14, "r²SCAN": -14}, "[1 1 0]": {"HSE06": -9, "DD-r²SCAN": -10, "r²SCAN": -11}, "[0 1 0]": {"HSE06": -148, "DD-r²SCAN": -154, "r²SCAN": -147}}}}, {"charge": -1, "net_spin_μB": 0, "structure_in_HSE06": {"point_group_within_0.1_Å": "m", "in_words": "One Hf has 5 N at 2.01 to 2.30 Å, and lies 0.54 Å from a site of Si, which in the perfect crystal has 4 neighbours at a mean 1.73 Å. One P lies between the sites, with 3 N at 1.62 to 1.70 Å. A site of Si, which in the perfect crystal has 4 neighbours at a mean 1.73 Å, is empty, with 1 N at 1.60 Å and 3 N at 1.78 to 1.85 Å from its middle. The host's other largest moves are N by 0.61 Å, N by 0.46 Å, N by 0.36 Å and Si by 0.31 Å.", "nearest_atoms_Å": ["Hf -1.78 0.64 0.00", "P 1.11 -0.81 0.00", "N -0.50 -0.95 0.00", "N 1.60 -0.16 -1.49", "N 1.60 -0.16 1.49", "N 0.13 1.93 0.00", "N -2.33 1.61 -1.67", "N -2.33 1.61 1.67", "N -3.63 -0.53 0.00", "N 0.39 -3.39 0.01", "Si -1.09 -2.54 0.01"]}, "Bader_charges_and_volumes_in_HSE06": "Hf +2.53 e and 10.8 Å³; P +2.20 e and 7.7 Å³", "elastic_dipole_eV": {"HSE06": [12.5, 30.7, 17.4, 0.0, 0.0, -15.2], "DD-r²SCAN": [13.0, 32.1, 18.0, 0.0, 0.0, -16.0], "r²SCAN": [12.6, 30.7, 17.5, 0.0, 0.0, -15.4]}, "relaxation_volume_Å3": {"HSE06": 12.7, "DD-r²SCAN": 12.6, "r²SCAN": 12.9}, "relaxation_volume_with_the_Fermi_level_at_the_conduction_band_Å3": {"HSE06": 10.5, "DD-r²SCAN": 10.4, "r²SCAN": 10.6}, "slopes_of_the_formation_energy": {"meV_per_%_of_biaxial_strain": {"(0 0 1)": {"HSE06": -361, "DD-r²SCAN": -379, "r²SCAN": -364}}, "meV_per_%_of_strain_under_uniaxial_stress": {"[1 0 0]": {"HSE06": 26, "DD-r²SCAN": 27, "r²SCAN": 24}, "[1 1 0]": {"HSE06": 18, "DD-r²SCAN": 20, "r²SCAN": 20}, "[0 1 0]": {"HSE06": -356, "DD-r²SCAN": -374, "r²SCAN": -360}}}}, {"charge": -3, "net_spin_μB": 0, "structure_in_HSE06": {"point_group_within_0.1_Å": "1", "in_words": "One Hf lies between the sites, with 4 N at 1.94 to 2.16 Å, 1 N at 2.37 Å, 1 P at 2.69 Å and 1 Si at 2.79 Å. One P lies between the sites, with 2 N at 1.82 to 1.83 Å. One N lies between the sites, with 1 Si at 1.67 Å, 1 Si at 1.83 Å and 1 Hf at 1.94 Å. A site of Si, which in the perfect crystal has 4 neighbours at a mean 1.73 Å, is empty, with 3 N at 1.77 to 1.89 Å from its middle. A site of N, which in the perfect crystal has 3 neighbours at a mean 1.73 Å, is empty, with 1 Si at 1.89 Å from its middle. A site of Si, which in the perfect crystal has 4 neighbours at a mean 1.73 Å, is empty, with 3 N at 1.81 to 1.90 Å from its middle. The host's other largest moves are Si by 0.31 Å.", "nearest_atoms_Å": ["P -1.48 0.25 -1.41", "N 0.93 0.97 0.28", "Hf 0.22 -0.83 0.38", "Si 0.06 2.39 0.26", "N -0.16 0.56 -2.63", "N 0.12 0.56 3.21", "N 1.57 -1.54 -1.12", "N -1.40 -1.56 -1.19", "Si 2.58 1.76 0.27", "N -1.41 -1.54 1.59", "N 1.64 -1.58 1.70", "Si -2.27 -2.07 0.26"]}, "Bader_charges_and_volumes_in_HSE06": "Hf +2.46 e and 10.6 Å³; P +0.69 e and 17.9 Å³; N -2.12 e and 13.5 Å³", "elastic_dipole_eV": {"HSE06": [23.2, 34.6, 12.2, -1.0, 5.6, 3.1], "DD-r²SCAN": [24.3, 36.5, 12.3, -1.1, 5.9, 3.6], "r²SCAN": [23.4, 35.1, 11.9, -1.0, 5.6, 3.4]}, "relaxation_volume_Å3": {"HSE06": 14.8, "DD-r²SCAN": 14.8, "r²SCAN": 15.1}, "relaxation_volume_with_the_Fermi_level_at_the_conduction_band_Å3": {"HSE06": 8.2, "DD-r²SCAN": 8.0, "r²SCAN": 8.2}, "slopes_of_the_formation_energy": {"meV_per_%_of_biaxial_strain": {"(0 0 1)": {"HSE06": -529, "DD-r²SCAN": -558, "r²SCAN": -538}}, "meV_per_%_of_strain_under_uniaxial_stress": {"[1 0 0]": {"HSE06": -71, "DD-r²SCAN": -74, "r²SCAN": -73}, "[1 1 0]": {"HSE06": -232, "DD-r²SCAN": -249, "r²SCAN": -239}, "[0 1 0]": {"HSE06": -154, "DD-r²SCAN": -159, "r²SCAN": -155}}}}], "levels": [{"transition": "(+1/-1)", "notes": ["These charges' lowest forms are different centres, on unlike sites, along unlike axes or with their parts exchanged. So this level and its shifts hold only if the defect can move from one to the other."], "above_the_valence_band_eV": {"HSE06": 3.7, "DD-r²SCAN": 4.35, "r²SCAN": 3.08}, "growth_of_its_distance_from_the_valence_band_meV_per_GPa": {"HSE06": 12, "DD-r²SCAN": 12, "r²SCAN": 12}, "growth_of_its_distance_from_the_conduction_band_meV_per_GPa": {"HSE06": 2, "DD-r²SCAN": 2, "r²SCAN": 2}}, {"transition": "(-1/-3)", "notes": ["These charges' lowest forms are different centres, on unlike sites, along unlike axes or with their parts exchanged. So this level and its shifts hold only if the defect can move from one to the other."], "above_the_valence_band_eV": {"HSE06": 4.63, "DD-r²SCAN": 5.19, "r²SCAN": 3.9}, "growth_of_its_distance_from_the_valence_band_meV_per_GPa": {"HSE06": 7, "DD-r²SCAN": 7, "r²SCAN": 7}, "growth_of_its_distance_from_the_conduction_band_meV_per_GPa": {"HSE06": 7, "DD-r²SCAN": 7, "r²SCAN": 7}}], "agreement_of_the_methods": "Each of the defect's volumes and slopes has 3 methods. Of the 21 that aren't close to zero, they agree on every sign, and their range is a median 4% of the largest size. They agree on the order of the charges' volumes.", "series_in_HSE06": {"hydrostatic_pressure": {"volume_change_%": [-1.5, 0.0, 1.5], "pressure_GPa": [3.96, 0.0, -3.74], "band_gap_eV": [5.837, 5.784, 5.731], "charge_+1": {"change_in_formation_energy_meV": [212, 0, -210], "the_same_at_the_conduction_band_meV": [265, 0, -263], "mean_distance_from_P_to_its_4_nearest_N_Å": [1.632, 1.639, 1.646], "mean_distance_from_Hf_to_its_4_nearest_N_Å": [1.987, 1.994, 2.001]}, "charge_-1": {"change_in_formation_energy_meV": [302, 0, -307], "mean_distance_from_Hf_to_its_4_nearest_N_Å": [2.052, 2.061, 2.071], "mean_distance_from_P_to_its_3_nearest_N_Å": [1.666, 1.672, 1.678]}, "charge_-3": {"change_in_formation_energy_meV": [353, 0, -369], "mean_distance_from_Hf_to_its_4_nearest_N_Å": [2.071, 2.081, 2.091], "mean_distance_from_P_to_its_2_nearest_N_Å": [1.823, 1.828, 1.833]}, "(+1/-1)_between_different_centres_above_the_valence_band_eV": [3.74, 3.695, 3.647], "(-1/-3)_between_different_centres_above_the_valence_band_eV": [4.651, 4.625, 4.594]}, "biaxial_strain_on_(0 0 1)": {"strain_%": [-2.0, -1.0, 0.0, 1.0, 2.0], "stress_GPa": [-12.24, -6.02, 0.0, 5.8, 11.34], "volume_change_per_unit_strain": 1.59, "band_gap_eV": [5.433, 5.61, 5.784, 5.918, 5.763], "rise_of_the_valence_top_beyond_its_mean_slope_meV": [2, 1, 0, 1, 4], "charge_+1": {"change_in_formation_energy_meV": [358, 188, 0, -204, -420], "the_same_at_the_conduction_band_meV": [8, 14, 0, -70, -441], "mean_distance_from_P_to_its_4_nearest_N_Å": [1.627, 1.633, 1.639, 1.645, 1.651], "mean_distance_from_Hf_to_its_4_nearest_N_Å": [1.982, 1.988, 1.994, 2.0, 2.008]}, "charge_-1": {"change_in_formation_energy_meV": [652, 344, 0, -378, -792], "mean_distance_from_Hf_to_its_4_nearest_N_Å": [2.036, 2.048, 2.061, 2.075, 2.09], "mean_distance_from_P_to_its_3_nearest_N_Å": [1.669, 1.67, 1.672, 1.673, 1.675]}, "charge_-3": {"change_in_formation_energy_meV": [994, 516, 0, -557, -1167], "mean_distance_from_Hf_to_its_4_nearest_N_Å": [2.054, 2.067, 2.081, 2.096, 2.11], "mean_distance_from_P_to_its_2_nearest_N_Å": [1.816, 1.822, 1.828, 1.834, 1.84]}, "(+1/-1)_between_different_centres_above_the_valence_band_eV": [3.842, 3.773, 3.695, 3.608, 3.509], "(-1/-3)_between_different_centres_above_the_valence_band_eV": [4.796, 4.711, 4.625, 4.536, 4.438]}, "uniaxial_stress_along_[1 0 0]_unless_another_is_named": {"strain_%": [-1.0, 0.0, 1.0], "stress_GPa": [-3.38, 0.0, 3.43], "volume_change_per_unit_strain": 0.46, "band_gap_eV": [5.732, 5.784, 5.831], "charge_+1": {"direction": ["[1 1 0]", null, "[0 1 0]"], "change_in_formation_energy_meV": [6, 0, -151], "the_same_at_the_conduction_band_meV": [-46, 0, -104], "mean_distance_from_P_to_its_4_nearest_N_Å": [1.636, 1.639, 1.639], "mean_distance_from_Hf_to_its_4_nearest_N_Å": [1.993, 1.994, 1.998]}, "charge_-1": {"direction": ["[1 0 0]", null, "[0 1 0]"], "change_in_formation_energy_meV": [-30, 0, -359], "mean_distance_from_Hf_to_its_4_nearest_N_Å": [2.058, 2.061, 2.067], "mean_distance_from_P_to_its_3_nearest_N_Å": [1.669, 1.672, 1.671]}, "charge_-3": {"direction": ["[1 0 0]", null, "[1 1 0]"], "change_in_formation_energy_meV": [66, 0, -240], "mean_distance_from_Hf_to_its_4_nearest_N_Å": [2.076, 2.081, 2.085], "mean_distance_from_P_to_its_2_nearest_N_Å": [1.829, 1.828, 1.832]}, "(+1/-1)_between_different_centres_above_the_valence_band_eV": [3.678, 3.695, 3.592], "(-1/-3)_between_different_centres_above_the_valence_band_eV": [4.673, 4.625, 4.684]}}, "run_times": ["HSE06 relaxation and search for lower states of the perfect supercell, in the DFT code (168 atoms): 25 s on one H200.", "HSE06 relaxation and search for lower states, in the DFT code, 3 runs (168 atoms): 26 to 30 s each on one H100.", "HSE06 relaxations and searches for lower states under strain of the perfect supercell, in the DFT code, 4 runs (168 atoms): 36 to 72 s each on one H200.", "HSE06 relaxations and searches for lower states under strain of the perfect supercell, in the DFT code (168 atoms): 38 s on one H100.", "HSE06 relaxations and searches for lower states under strain, in the DFT code, 3 runs (168 atoms): 149 to 179 s each on one H100.", "DD-r²SCAN relaxation and search for lower states of the perfect supercell, in the DFT code (168 atoms): 33 s on one H100.", "DD-r²SCAN relaxation and search for lower states, in the DFT code, 3 runs (168 atoms): 38 to 44 s each on one H100.", "r²SCAN relaxation and search for lower states of the perfect supercell, in the DFT code (168 atoms): 95 s on 8 vCPUs (AMD EPYC).", "r²SCAN relaxation and search for lower states, in the DFT code, 3 runs (168 atoms): 193 to 278 s each on 8 vCPUs (AMD EPYC 9755)."]}